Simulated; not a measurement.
{"material": "Pm-3m HoHg(110) on R-3m GaGeTe(0001)", "family": "metals on semiconductors and insulators", "design": {"substrate": "GaGeTe", "film": "HoHg", "fit": 1}, "method": "One abrupt interface between two stoichiometric slabs in vacuum, at 0 K, with the film strained to the substrate. Indices are on the axes of each space group's standard setting. Each crystal was relaxed beforehand in r²SCAN+rVV10 in VASP. The learned potential PET-MAD ranked its faces and endings, and with D3 chose the arrangement, and but for magnetic metals and some other magnets set the film's thinning and inner displacements and each slab's far face, which DFT holds as they are. r²SCAN+rVV10 in our DFT code (PAW, 480 eV, dipole correction) relaxed up to 6 Å on each side of the interface, and the same atoms of each slab alone, for up to three pairs of endings. The values are those of the pair with the highest work of separation less the cost of its two cuts, which is the potential's less what the bare slabs gain in DFT. Band edges are those of the unstrained bulk crystals in HSE06, plus any spin–orbit shift from r²SCAN in VASP, lined up by the atoms' potentials in each slab's middle, and followed to the interface along any field there.", "check_against_measurements": {"summary": "The barriers were compared with published measurements on 249 pairs, whatever face was measured and with a pair's two barriers related by its measured gap, and were 0.45 eV off for electrons and 0.53 for holes (root mean square), with the largest misses on wide gaps. Their differences between two substrates under one metal beat predicting none, though for electrons only narrowly without the gaps of over 5 eV, but those between two metals on one substrate didn't: they were 0.44 eV off against 0.38, though 70% of those measured at 0.2 eV or more had the right sign. The works were compared with those of 62 pairs, mostly from liquid drops on ceramics or glass and then raised by 28% (the median by which the solid metals' calculated surface energies exceed their liquids' measured surface tensions), and were 0.76 J/m² too high on average, most of all on nitrides, SiC and diamond, and their differences were worse than predicting none (1.04 against 0.54 J/m²). The dipole is unchecked. Where two metals' barriers were calculated to differ by 0.65 eV or more, the measured difference was typically a third of that, so a ranking of metals is the calculation's, and may not hold in real contacts. The 25 electron barriers that were calculated at 0.6 eV or less, with 1.5 eV or more for holes, were 0.5 eV too low on average. About a fifth of the library was added after this comparison: most of its magnets, ordered alloys and semimetals, every crystal of over 24 atoms, and those with Pr, Nd or a noble gas. Eleven electron barriers with those metals, seven of them Cr's, were then 0.77 eV off, or 0.43 without Cr on BN, which was 2.2 eV too low. Three more were stopped unfinished.", "properties": {"electron barrier": {"bar": "missed, with an error in a change of substrate of 0.63 eV, against a bar of 0.40 and 1.31 for predicting no change", "least_change_taken_as_resolved": "0.65 eV"}, "hole barrier": {"bar": "missed, with an error in a change of substrate of 0.80 eV, against a bar of 0.40 and 1.71 for predicting no change", "least_change_taken_as_resolved": "0.8 eV"}}, "failed": {"a barrier's change between two metals on one substrate": "an error of 0.44 eV, against a bar of 0.40 and 0.38 for predicting no change", "work of separation": "an error in a change of 1.04 J/m², against a bar of 0.45 and 0.54 for predicting no change"}}, "known_limit": "Against measurements of liquid metals on crystals with a gap, this method's works of separation did worse than predicting no change. They are those of ideal, clean faces, and can be many times the measured ones, above all on diamond, SiC and nitrides. Where our DFT code holds a lanthanide's 4f shell in the core, it uses pslibrary's PAW files with an added f projector. That projector was set by agreement with VASP, so a repeat in VASP isn't wholly independent. Our DFT code often warns that a k-mesh, which is shifted off Γ, lacks the crystal's symmetry. For 107 bulk crystals with that warning, the HSE06 gaps were within 0.1 eV of VASP's. Its effect on the slabs is untested.", "warnings": ["Spin–orbit coupling may close or invert GaGeTe's gap, which these edges don't allow for, so they may be out by a few tenths of an eV.", "The 4f electrons of Ho are held in the core, as for a trivalent atom, by pslibrary's PAW files with an added f projector that was set by agreement with VASP.", "Nothing tests how far the two crystals would react in time, or whether this interface could be grown. Other faces, endings or oxygen contents can give very different values."], "caution": "Some of these results are doubtful; see the notes after them.", "substrate": {"formula": "GaGeTe", "space_group": "R-3m", "lattice_lengths_A": [4.054, 4.054, 35.182], "face": "(0001)", "cells_in_the_ending": 1, "outer_planes_before_relaxing": "Te, Ga at 1.3 Å", "on_the_relaxed_bare_face": "each element's outermost atom lies at a depth of 0.0 Å for Te, 1.3 Å for Ga and 3.7 Å for Ge", "hse06_gap_eV": 0.8, "r2scan_rvv10_gap_without_spin_orbit_coupling_eV": 0.51, "spin_orbit_coupling_included": true, "bare_ionisation_energy_eV": 4.62, "bare_electron_affinity_eV": 3.82}, "film": {"formula": "HoHg", "space_group": "Pm-3m", "lattice_lengths_A": [3.66, 3.66, 3.66], "face": "(110)", "cells_in_the_ending": 1, "outer_planes_before_relaxing": "HoHg, HoHg at 2.6 Å", "on_the_relaxed_bare_face": "each element's outermost atom lies at a depth of 0.0 Å for Ho and 0.1 Å for Hg", "note": "The lattice lengths are the unstrained crystal's, and the bare levels the strained film's.", "bare_work_function_eV": 3.77}, "fit": "4 cells of HoHg(110) on 5 of GaGeTe(0001), with [001] along [10-10], in 71.2 Å² and 100 atoms; the film is strained by −2.1% and −4.1% in the plane and +2.9% along its normal", "values": {"electron_barrier_eV": 0.2, "hole_barrier_eV": 0.61, "work_of_separation_J_per_m2": 0.77, "shortest_distance_across_A": 3.07, "interface_dipole_eV": -0.25}, "standard_errors": {"electron_barrier_eV": 0.2, "hole_barrier_eV": 0.2, "interface_dipole_eV": 0.2}, "definitions": {"electron_barrier_eV": "The substrate's conduction edge less the Fermi level.", "hole_barrier_eV": "The Fermi level less the substrate's valence edge.", "work_of_separation_J_per_m2": "The energy to part the interface into two relaxed slabs, with the film still strained.", "shortest_distance_across_A": "The shortest distance between an atom of the substrate and one of the film.", "interface_dipole_eV": "How far joining raises the film's levels against the substrate's, from where a common vacuum level puts them.", "standard_errors": "Rough allowances for tied endings, a field in a slab, charge in r²SCAN's bands or a semimetal's gap on the k-mesh. They aren't statistical, and leave out the method's own error."}, "search": ["the learned potential PET-MAD, with D3's dispersion, relaxed 32 placings, and has a work of separation of 0.87 J/m² for this one", "GaGeTe ends, before relaxing and in one cell of its face, in Te, Ga at 1.3 Å", "HoHg ends, before relaxing and in one cell of its face, in HoHg, HoHg at 2.6 Å", "the potential has no spin, and was given Y in place of Ho"], "other_endings": [], "bonding": "shortest distance across 3.07 Å (Ho–Te, the film's atom first); contacts within 1.17 times their covalent radii and 0.7 Å of both atoms' shortest: Ho–Te 7.0 per nm² at 3.07–3.24 Å", "structure": {"cell_A": [[0.0, 7.022, 0.0], [-10.135, -3.511, 0.0], [0.0, 0.0, 48.0]], "symbols": "Te Ga Ge Ge Ga Te Te Ga Ge Ge Ga Te Te Ga Ge Ge Ga Te Te Ga Ge Ge Ga Te Te Ga Ge Ge Ga Te Te Ga Ge Ge Ga Te Te Ga Ge Ge Ga Te Te Ga Ge Ge Ga Te Te Ga Ge Ge Ga Te Te Ga Ge Ge Ga Te Ho Hg Ho Hg Ho Hg Ho Hg Ho Hg Ho Hg Ho Hg Ho Hg Ho Hg Ho Hg Ho Hg Ho Hg Ho Hg Ho Hg Ho Hg Ho Hg Ho Hg Ho Hg Ho Hg Ho Hg", "substrate_atoms": 60, "positions_from_the_learned_potential_A": [[-8.1, 0.0, 7.04], [-6.07, 1.17, 8.3], [-6.08, 1.17, 10.72], [-8.11, 2.34, 11.53], [-8.11, 2.34, 13.96], [-6.08, 3.51, 15.22], [-8.11, 2.34, 18.78], [-10.13, 3.51, 20.04], [-6.08, 3.51, 22.47], [-6.09, 1.17, 23.27], [-6.1, 1.16, 25.72], [-8.15, 2.33, 27.09], [-4.05, 0.0, 7.04], [-2.02, 1.17, 8.3], [-2.03, 1.17, 10.72], [-4.05, 2.34, 11.53], [-4.05, 2.34, 13.96], [-2.03, 3.51, 15.22], [-4.05, 2.34, 18.78], [-6.08, 3.51, 20.04], [-2.03, 3.51, 22.47], [-2.03, 1.17, 23.28], [-2.01, 1.12, 25.72], [-4.07, 2.32, 27.03], [-6.07, 3.51, 7.04], [-4.05, 4.68, 8.3], [-4.05, 4.68, 10.72], [-6.08, -1.17, 11.53], [-6.08, -1.17, 13.96], [-4.05, -0.0, 15.22], [-6.08, -1.17, 18.78], [-8.11, 0.0, 20.04], [-4.05, -0.0, 22.47], [-4.05, 4.68, 23.27], [-4.05, 4.67, 25.72], [-6.08, -1.18, 27.03], [-10.13, 3.51, 7.04], [-8.1, -2.34, 8.3], [-8.11, -2.34, 10.72], [-10.13, -1.17, 11.53], [-0.0, 2.34, 13.96], [-8.11, -0.0, 15.22], [-10.13, -1.17, 18.78], [-2.03, 3.51, 20.04], [-8.11, -0.0, 22.47], [-8.11, -2.34, 23.28], [-8.12, -2.4, 25.72], [-0.0, 2.35, 26.99], [-2.02, 3.51, 7.04], [-10.13, 1.17, 8.3], [-10.13, 1.17, 10.72], [-2.03, 5.85, 11.53], [-2.03, 5.85, 13.96], [-0.0, 7.02, 15.22], [-2.03, 5.85, 18.78], [-4.05, -0.0, 20.04], [-0.0, 7.02, 22.47], [-10.13, 1.17, 23.24], [-10.13, 1.2, 25.66], [-1.99, 5.84, 27.08], [-5.1, 2.21, 40.96], [-2.57, 0.46, 40.93], [-2.56, 2.2, 38.17], [-5.09, 0.46, 38.28], [-5.1, 2.21, 35.51], [-2.56, 0.45, 35.51], [-2.57, 2.2, 32.87], [-5.1, 0.45, 32.75], [-5.1, 2.21, 29.99], [-2.56, 0.48, 30.27], [-0.03, 2.21, 40.96], [-7.64, 3.97, 40.93], [-7.63, -1.31, 38.17], [-0.03, 0.46, 38.28], [-0.03, 2.21, 35.51], [-7.63, 3.96, 35.51], [-7.63, -1.31, 32.87], [-0.03, 0.42, 32.72], [-0.03, 2.22, 30.1], [-7.63, 3.99, 30.28], [-5.1, -1.3, 40.96], [-2.57, 3.97, 40.93], [-2.56, 5.71, 38.17], [-5.09, 3.97, 38.28], [-5.1, -1.3, 35.51], [-2.56, 3.96, 35.51], [-2.55, 5.71, 32.83], [-5.09, 3.96, 32.75], [-5.09, -1.3, 30.0], [-2.56, 3.95, 30.25], [-0.03, 5.72, 40.96], [-7.64, 0.46, 40.93], [-7.63, 2.2, 38.17], [-0.03, 3.97, 38.28], [-0.03, 5.72, 35.51], [-7.63, 0.45, 35.51], [-7.64, 2.2, 32.83], [-0.03, 3.99, 32.73], [-0.03, 5.72, 29.74], [-7.63, 0.43, 30.26]], "relaxed_positions_A": [[-8.1, 0.0, 7.04], [-6.07, 1.17, 8.3], [-6.08, 1.17, 10.72], [-8.11, 2.34, 11.53], [-8.11, 2.34, 13.96], [-6.08, 3.51, 15.22], [-8.11, 2.34, 18.78], [-10.13, 3.51, 20.04], [-6.08, 3.51, 22.47], [-6.09, 1.17, 23.27], [-6.09, 1.13, 25.73], [-8.16, 2.31, 27.06], [-4.05, 0.0, 7.04], [-2.02, 1.17, 8.3], [-2.03, 1.17, 10.72], [-4.05, 2.34, 11.53], [-4.05, 2.34, 13.96], [-2.03, 3.51, 15.22], [-4.05, 2.34, 18.78], [-6.08, 3.51, 20.04], [-2.03, 3.51, 22.47], [-2.03, 1.17, 23.28], [-2.0, 1.12, 25.74], [-4.07, 2.3, 27.05], [-6.07, 3.51, 7.04], [-4.05, 4.68, 8.3], [-4.05, 4.68, 10.72], [-6.08, -1.17, 11.53], [-6.08, -1.17, 13.96], [-4.05, 0.0, 15.22], [-6.08, -1.17, 18.78], [-8.11, 0.0, 20.04], [-4.05, 0.0, 22.47], [-4.04, 4.68, 23.27], [-4.04, 4.64, 25.73], [-6.05, -1.21, 27.05], [-10.13, 3.51, 7.04], [-8.1, -2.34, 8.3], [-8.11, -2.34, 10.72], [-10.13, -1.17, 11.53], [0.0, 2.34, 13.96], [-8.11, 0.0, 15.22], [-10.13, -1.17, 18.78], [-2.03, 3.51, 20.04], [-8.11, 0.0, 22.47], [-8.1, -2.34, 23.29], [-8.13, -2.4, 25.75], [0.01, 2.33, 27.06], [-2.02, 3.51, 7.04], [-10.13, 1.17, 8.3], [-10.13, 1.17, 10.72], [-2.03, 5.85, 11.53], [-2.03, 5.85, 13.96], [0.0, 7.02, 15.22], [-2.03, 5.85, 18.78], [-4.05, 0.0, 20.04], [0.0, 7.02, 22.47], [-10.13, 1.16, 23.23], [-10.12, 1.15, 25.66], [-1.97, 5.82, 27.05], [-5.1, 2.23, 40.84], [-2.56, 0.47, 40.82], [-2.56, 2.22, 38.06], [-5.09, 0.47, 38.16], [-5.09, 2.22, 35.39], [-2.56, 0.47, 35.39], [-2.54, 2.23, 32.8], [-5.09, 0.47, 32.66], [-5.02, 2.24, 30.0], [-2.55, 0.44, 30.26], [-0.03, 2.23, 40.84], [-7.63, 3.98, 40.82], [-7.62, -1.29, 38.06], [-0.02, 0.47, 38.16], [-0.02, 2.22, 35.39], [-7.63, 3.98, 35.39], [-7.65, -1.29, 32.81], [-0.02, 0.37, 32.59], [-0.02, 2.22, 30.14], [-7.63, 3.96, 30.26], [-5.1, -1.29, 40.84], [-2.56, 3.98, 40.82], [-2.56, 5.73, 38.06], [-5.09, 3.99, 38.16], [-5.09, -1.29, 35.39], [-2.56, 3.98, 35.39], [-2.56, 5.73, 32.77], [-5.09, 3.98, 32.66], [-5.16, -1.27, 30.02], [-2.53, 4.02, 30.26], [-0.03, 5.74, 40.84], [-7.63, 0.47, 40.82], [-7.62, 2.22, 38.06], [-0.02, 3.99, 38.16], [-0.02, 5.73, 35.39], [-7.63, 0.47, 35.39], [-7.62, 2.22, 32.77], [-0.03, 4.08, 32.57], [-0.02, 5.74, 29.61], [-7.65, 0.51, 30.26]], "largest_force_eV_per_A": 0.037}, "notes_on_the_results": {"warnings": ["The Fermi level has reached r²SCAN's own conduction band, whose carriers hold it back, so the barriers are less sure. The edges are read just behind the relaxed atoms."]}, "run_times": ["structure search with the learned potential PET-MAD and D3 (100 atoms): 128 s on 16 vCPUs (AMD EPYC).", "r²SCAN+rVV10 potentials and edges of a bulk crystal in our DFT code (6 atoms): 5 s on 16 vCPUs (AMD EPYC).", "HSE06 band edges of a bulk crystal in our DFT code (6 atoms): 15 s on 16 vCPUs (AMD EPYC).", "r²SCAN+rVV10 relaxation of a slab in our DFT code, 3 runs (40 to 100 atoms): 59 to 309 s each on 16 vCPUs (AMD EPYC, Intel Xeon).", "r²SCAN+rVV10 single point of a slab in our DFT code (100 atoms): 173 s on 60 vCPUs (Intel Xeon).", "r²SCAN+rVV10 single point of a slab in our DFT code, 2 runs (40 to 60 atoms): 57 to 117 s each on 16 vCPUs (AMD EPYC)."]}